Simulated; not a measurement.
{"material": "amorphous Sb₂₂Ge₁₉Se₅₉", "family": "chalcogenide glasses", "design": {"Ge": 19, "As": 0, "Sb": 22, "Si": 0, "Ga": 0, "chalcogens": {"Se": 100}}, "nominal_atomic_percent": {"Sb": 22, "Ge": 19, "Se": 59.0}, "method": "One small cell of this glass, which a learned potential quenched from the melt. r²SCAN-D3 in the DFT code relaxed the atoms without spin, in a cell whose volume the potential had set, and HSE06 was run on the result. A gap lies between a cell's highest filled and lowest empty levels at Γ. The gap without tail states leaves about four orbitals per hundred atoms out of each band. The formation energy is from the elements' crystals, with no correction. The quench is many orders of magnitude faster than any real melt's, and the glass has no hydrogen or pores, so a deposited film may be denser or lighter. This composition may crystallise or unmix when it is really melted. In tests r²SCAN-D3 lowered the potential's resting cells by 20 to 75 meV/atom, so the potential's structures are approximate.", "check_against_measurements": "None of these values has been checked against measurements.", "atoms_in_the_cell": {"Ge": 15, "Sb": 18, "Se": 48}, "shows_crystalline_order": false, "formation_energy_ev_per_atom": -0.179, "r2scan_gap_ev": 0.721, "r2scan_gap_without_tail_states_ev": 1.481, "hse06_gap_ev": 1.054, "hse06_gap_without_tail_states_ev": 1.882, "relaxation": {"converged": true, "steps": 14, "energy_change_ev": -2.772, "largest_force_left_ev_per_angstrom": 0.029}, "structure_from_the_learned_potential": {"cubic_cell_side_angstrom": 13.53, "positions_angstrom": {"Ge": [[8.411, 8.187, 11.075], [2.368, 1.852, 1.001], [3.942, 7.738, 5.397], [1.713, 4.908, 7.756], [5.266, 0.172, 10.74], [8.281, 4.732, 10.364], [1.518, 4.244, 11.305], [12.464, 5.759, 13.388], [4.427, 8.494, 1.565], [13.522, 11.141, 6.027], [4.729, 11.931, 0.281], [6.716, 2.108, 9.715], [1.902, 5.104, 3.768], [11.36, 8.631, 3.86], [6.238, 10.356, 10.992]], "Sb": [[9.393, 13.22, 6.945], [4.541, 4.509, 0.858], [13.116, 6.888, 9.645], [3.002, 1.034, 6.706], [12.798, 1.795, 6.598], [11.009, 10.517, 11.699], [8.524, 5.117, 1.919], [3.588, 10.593, 7.787], [6.63, 4.861, 7.38], [12.177, 1.063, 12.917], [7.82, 1.467, 3.215], [11.45, 4.704, 4.336], [1.071, 11.843, 12.85], [7.868, 7.731, 4.525], [12.653, 12.791, 9.259], [5.661, 13.081, 5.847], [2.08, 7.902, 12.705], [10.247, 11.954, 3.333]], "Se": [[10.179, 8.952, 9.721], [3.362, 3.129, 2.872], [10.431, 12.87, 10.624], [6.217, 7.901, 6.53], [5.463, 0.401, 3.43], [12.805, 8.074, 12.687], [2.738, 12.919, 8.677], [8.768, 13.215, 1.597], [1.767, 2.671, 8.57], [8.87, 2.479, 10.779], [4.043, 11.115, 5.293], [13.097, 5.757, 7.25], [12.509, 6.697, 2.991], [0.062, 2.412, 1.146], [7.95, 9.951, 12.646], [7.983, 5.098, 4.537], [11.435, 11.338, 7.253], [8.987, 5.557, 8.27], [0.817, 13.424, 5.48], [3.327, 5.124, 5.969], [0.131, 3.245, 4.502], [1.234, 9.567, 7.298], [12.339, 12.283, 0.601], [4.01, 10.727, 11.844], [13.208, 10.222, 3.874], [6.374, 8.274, 9.848], [4.878, 6.837, 3.221], [5.729, 10.459, 1.911], [12.516, 4.664, 10.942], [8.886, 6.13, 12.186], [6.309, 13.486, 13.003], [4.879, 7.357, 13.062], [2.22, 6.27, 9.768], [6.73, 12.11, 9.488], [10.173, 8.065, 5.831], [3.726, 2.594, 12.72], [0.822, 0.588, 11.525], [2.122, 9.028, 1.543], [5.865, 4.45, 10.058], [8.308, 11.615, 5.17], [13.395, 10.575, 10.47], [6.983, 3.127, 1.201], [2.731, 12.98, 1.402], [1.53, 5.506, 0.133], [9.876, 9.57, 2.235], [10.652, 1.151, 5.202], [10.564, 3.539, 2.149], [7.147, 2.204, 7.323]]}}, "structure_relaxed_by_dft": {"cubic_cell_side_angstrom": 13.53, "positions_angstrom": {"Ge": [[8.477, 8.279, 11.041], [2.401, 1.718, 1.12], [3.792, 7.742, 5.249], [1.599, 5.24, 7.798], [5.128, 0.171, 10.836], [8.307, 4.768, 10.458], [1.445, 4.138, 11.066], [12.417, 5.337, 13.444], [4.359, 8.424, 1.458], [0.391, 11.132, 5.824], [4.747, 11.955, 0.362], [6.705, 2.067, 9.924], [1.637, 5.124, 3.679], [11.13, 8.657, 3.79], [6.317, 10.481, 10.946]], "Sb": [[9.771, 13.097, 6.872], [4.352, 4.549, 0.961], [12.909, 7.018, 9.918], [3.402, 1.189, 6.686], [12.957, 1.866, 7.183], [11.217, 10.542, 11.487], [8.338, 4.976, 2.127], [3.489, 10.495, 7.724], [6.561, 4.746, 7.454], [12.329, 0.946, 12.781], [7.966, 1.183, 3.289], [11.277, 4.868, 4.518], [1.16, 11.635, 12.532], [7.627, 7.706, 4.506], [13.034, 12.829, 8.846], [5.396, 12.91, 5.587], [1.803, 7.725, 12.91], [10.651, 12.055, 3.068]], "Se": [[10.285, 8.81, 9.596], [3.201, 3.074, 3.013], [10.849, 12.912, 10.314], [6.022, 7.959, 6.481], [5.529, 0.25, 3.162], [12.585, 7.74, 12.858], [2.982, 12.97, 8.567], [9.222, 13.471, 1.38], [1.808, 3.085, 8.767], [8.901, 2.555, 10.918], [3.749, 10.955, 5.179], [12.974, 6.021, 7.323], [12.084, 6.677, 2.872], [0.09, 2.155, 1.226], [8.095, 10.123, 12.519], [7.787, 5.081, 4.748], [11.638, 11.244, 7.138], [8.905, 5.57, 8.316], [1.146, 0.698, 5.545], [3.22, 5.259, 6.029], [13.469, 3.532, 4.415], [1.259, 9.298, 7.375], [12.492, 12.114, 0.37], [4.074, 10.705, 11.901], [13.074, 9.963, 3.839], [6.45, 8.372, 9.831], [4.855, 6.778, 3.122], [5.65, 10.384, 1.919], [12.396, 4.589, 10.914], [8.841, 6.23, 12.248], [6.366, 13.396, 13.101], [4.742, 7.205, 13.021], [2.148, 6.445, 9.86], [6.72, 12.271, 9.498], [9.893, 8.271, 5.781], [3.692, 2.534, 12.853], [0.936, 0.506, 11.342], [2.09, 9.095, 1.589], [5.902, 4.48, 10.234], [8.544, 12.163, 4.742], [0.104, 10.22, 10.53], [6.898, 3.062, 1.281], [2.691, 12.866, 1.422], [1.483, 5.389, 0.473], [9.801, 9.754, 2.144], [11.048, 1.234, 5.426], [10.324, 3.431, 2.482], [6.992, 2.134, 7.482]]}}, "run_times": ["a learned potential's quench at 0.5 K/ps in LAMMPS, 4 melts to a run, 4 runs (400 atoms): 4,981 to 7,204 s each on 4 vCPUs (AMD EPYC).", "a learned potential's quench of 6 small cells in LAMMPS (80 atoms): 250 s on 4 vCPUs (AMD EPYC).", "r²SCAN-D3 relaxation, 6 runs (80 to 83 atoms): 109 to 357 s each on 16 vCPUs (AMD EPYC).", "r²SCAN-D3 single point, 6 runs (80 to 83 atoms): 10 to 28 s each on 16 vCPUs (AMD EPYC, Intel Xeon).", "HSE06 single point, 6 runs (80 to 83 atoms): 29 to 88 s each on 16 vCPUs (AMD EPYC, Intel Xeon)."]}